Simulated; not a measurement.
{"material": "P6₃/mmc BN(0001) on P2₁/c HfO₂(10-1)", "family": "junctions of semiconductors and insulators", "design": {"substrate": "HfO2", "film": "BN", "fit": 1}, "method": "One abrupt interface between two stoichiometric slabs in vacuum, at 0 K, with the film strained to the substrate. Indices are on the axes of each space group's standard setting. Each crystal was relaxed beforehand in r²SCAN+rVV10 in VASP. The learned potential PET-MAD ranked its faces and endings, and with D3 chose the arrangement, and but for magnetic metals and some other magnets set the film's thinning and inner displacements and each slab's far face, which DFT holds as they are. r²SCAN+rVV10 in our DFT code (PAW, 480 eV, dipole correction) relaxed up to 6 Å on each side of the interface, and the same atoms of each slab alone, for up to three pairs of endings. The values are those of the pair with the highest work of separation less the cost of its two cuts, which is the potential's less what the bare slabs gain in DFT. Band edges are those of the unstrained bulk crystals in HSE06, plus any spin–orbit shift from r²SCAN in VASP, lined up by the atoms' potentials in each slab's middle, and followed to the interface along any field there.", "check_against_measurements": {"summary": "The valence offsets were compared with published measurements on 103 pairs, whatever face was measured, and the conduction offsets on 40, many of them derived from measured gaps. They were 0.91 and 0.93 eV off (root mean square). Half of the valence offsets were within 0.38 eV, but 19 missed by over 1 eV, and the worst by 3.9 eV. Sorted afterwards, those with a face that is said to be made neutral by a partly filled plane, or with a warning of a field, did no better than predicting no change, and those with a gap of over 6 eV were about 1.2 eV off. The work and the dipole are unchecked. About a fifth of the library was added after this comparison: most of its magnets, ordered alloys and semimetals, every crystal of over 24 atoms, and those with Pr, Nd or a noble gas.", "properties": {"valence offset": {"bar": "missed, with a mean error in a change of 0.92 eV, against a bar of 0.35 and 1.76 for predicting no change", "least_change_taken_as_resolved": "0.95 eV"}, "conduction offset": {"bar": "missed, with a mean error in a change of 0.70 eV, against a bar of 0.35 and 1.42 for predicting no change", "least_change_taken_as_resolved": "0.95 eV"}}}, "warnings": ["Nothing tests how far the two crystals would react in time, or whether this interface could be grown. Other faces, endings or oxygen contents can give very different values."], "caution": "Some of these results are doubtful; see the notes after them.", "substrate": {"formula": "HfO2", "space_group": "P2_1/c", "lattice_lengths_A": [5.093, 5.17, 5.267], "face": "(10-1)", "cells_in_the_ending": 1, "outer_planes_before_relaxing": "O, HfO at 0.7 Å, HfO at 1.1 Å, O₂ at 1.9 Å (the cut goes through a plane of O₂, and leaves it partly filled, with O)", "on_the_relaxed_bare_face": "each element's outermost atom lies at a depth of 0.0 Å for O and 1.0 Å for Hf", "hse06_gap_eV": 5.67, "r2scan_rvv10_gap_without_spin_orbit_coupling_eV": 4.57, "spin_orbit_coupling_included": true, "bare_ionisation_energy_eV": 7.58, "bare_electron_affinity_eV": 1.91}, "film": {"formula": "BN", "space_group": "P6_3/mmc", "lattice_lengths_A": [2.502, 2.502, 6.471], "face": "(0001)", "cells_in_the_ending": 1, "outer_planes_before_relaxing": "BN, BN at 3.2 Å", "on_the_relaxed_bare_face": "each element's outermost atom lies at a depth of 0.0 Å for N and 0.0 Å for B", "note": "The lattice lengths are the unstrained crystal's, and the bare levels the strained film's.", "hse06_gap_eV": 5.52, "r2scan_rvv10_gap_without_spin_orbit_coupling_eV": 4.72, "spin_orbit_coupling_included": false, "bare_ionisation_energy_eV": 7.06, "bare_electron_affinity_eV": 1.55}, "fit": "12 cells of BN(0001) on 2 of HfO₂(10-1), with [11-20] along [010], in 69.3 Å² and 264 atoms; the film is strained by +3.3% and +3.1% in the plane and +0.4% along its normal", "values": {"valence_offset_eV": 1.19, "conduction_offset_eV": 1.04, "work_of_separation_J_per_m2": 0.5, "shortest_distance_across_A": 1.53, "interface_dipole_eV": 0.68, "alignment": "staggered (type II), with the lower conduction edge in HfO₂ and the higher valence edge in BN"}, "standard_errors": {}, "definitions": {"valence_offset_eV": "The film's valence edge less the substrate's.", "conduction_offset_eV": "The film's conduction edge less the substrate's.", "work_of_separation_J_per_m2": "The energy to part the interface into two relaxed slabs, with the film still strained.", "shortest_distance_across_A": "The shortest distance between an atom of the substrate and one of the film.", "interface_dipole_eV": "How far joining raises the film's levels against the substrate's, from where a common vacuum level puts them."}, "search": ["the learned potential PET-MAD, with D3's dispersion, relaxed 32 placings, and has a work of separation of 0.42 J/m² for this one", "HfO₂ ends, before relaxing and in one cell of its face, in O, HfO at 0.7 Å, HfO at 1.1 Å, O₂ at 1.9 Å (the cut goes through a plane of O₂, and leaves it partly filled, with O)", "BN ends, before relaxing and in one cell of its face, in BN, BN at 3.2 Å"], "other_endings": [], "bonding": "shortest distance across 1.53 Å (B–O, the film's atom first); contacts within 1.17 times their covalent radii and 0.7 Å of both atoms' shortest: B–O 2.9 per nm² at 1.53 Å, N–Hf 2.9 per nm² at 2.49–2.53 Å, B–Hf 2.9 per nm² at 2.71–2.97 Å", "structure": {"cell_A": [[5.17, 0.0, 0.0], [0.0, 13.402, 0.0], [0.0, 0.0, 51.84]], "symbols": "O Hf O O Hf O O Hf O O Hf O O Hf O O Hf O O Hf O O Hf O O Hf O O Hf O O Hf O O Hf O O Hf O O Hf O O Hf O O Hf O O Hf O O Hf O O Hf O O Hf O O Hf O O Hf O O Hf O O Hf O O Hf O O Hf O O Hf O O Hf O O Hf O O Hf O O Hf O O Hf O O Hf O O Hf O O Hf O O Hf O O Hf O O Hf O O Hf O O Hf O B N B N B N B N B N B N B N B N B N B N B N B N B N B N B N B N B N B N B N B N B N B N B N B N B N B N B N B N B N B N B N B N B N B N B N B N B N B N B N B N B N B N B N B N B N B N B N B N B N B N B N B N B N B N B N B N B N B N B N B N B N B N B N B N B N B N B N B N B N B N B N B N", "substrate_atoms": 120, "positions_from_the_learned_potential_A": [[4.76, 5.87, 6.64], [5.0, 0.94, 7.58], [3.95, 2.89, 7.55], [1.23, 2.55, 7.76], [0.09, 4.4, 7.95], [0.97, 6.37, 8.6], [3.5, 0.72, 8.81], [2.74, 2.69, 9.24], [3.85, 4.68, 9.45], [1.33, 4.21, 9.79], [2.38, 6.15, 10.0], [1.71, 1.39, 10.53], [4.29, 2.51, 10.72], [4.95, 4.4, 11.36], [3.93, 6.39, 11.52], [1.25, 5.92, 11.78], [0.21, 1.22, 11.89], [0.85, 3.14, 12.55], [3.43, 4.24, 12.72], [2.8, 6.17, 13.35], [3.84, 1.45, 13.49], [1.33, 0.97, 13.75], [2.37, 2.94, 13.9], [1.74, 4.88, 14.53], [4.32, 5.98, 14.69], [4.96, 1.21, 15.33], [3.92, 3.19, 15.47], [1.25, 2.71, 15.73], [0.21, 4.68, 15.87], [0.85, 6.62, 16.5], [3.43, 1.02, 16.67], [2.8, 2.96, 17.3], [3.84, 4.93, 17.44], [1.33, 4.45, 17.7], [2.37, 6.43, 17.84], [1.74, 1.66, 18.48], [4.32, 2.76, 18.64], [4.96, 4.7, 19.28], [3.92, 6.67, 19.42], [1.25, 6.19, 19.68], [0.21, 1.47, 19.82], [0.85, 3.4, 20.45], [3.43, 4.5, 20.62], [2.78, 6.43, 21.26], [3.84, 1.7, 21.38], [1.34, 1.24, 21.66], [2.37, 3.22, 21.77], [1.69, 5.12, 22.42], [4.23, 6.28, 22.72], [4.98, 1.46, 23.18], [3.96, 3.44, 23.34], [1.27, 2.97, 23.67], [0.19, 4.96, 23.86], [0.84, 0.25, 24.51], [3.39, 1.23, 24.4], [2.75, 3.31, 25.08], [3.81, 5.1, 25.34], [1.36, 4.7, 25.58], [2.36, 6.63, 25.72], [2.55, 1.89, 26.54], [4.76, 12.57, 6.64], [5.0, 7.64, 7.58], [3.95, 9.59, 7.55], [1.23, 9.25, 7.76], [0.09, 11.1, 7.95], [0.97, 13.07, 8.6], [3.5, 7.42, 8.81], [2.74, 9.39, 9.24], [3.85, 11.38, 9.45], [1.33, 10.91, 9.79], [2.38, 12.85, 10.0], [1.71, 8.09, 10.53], [4.29, 9.22, 10.72], [4.95, 11.1, 11.36], [3.93, 13.09, 11.52], [1.25, 12.62, 11.78], [0.21, 7.92, 11.89], [0.85, 9.84, 12.55], [3.43, 10.94, 12.72], [2.8, 12.87, 13.35], [3.84, 8.15, 13.49], [1.33, 7.67, 13.75], [2.37, 9.64, 13.9], [1.74, 11.58, 14.53], [4.32, 12.68, 14.69], [4.96, 7.91, 15.33], [3.92, 9.89, 15.47], [1.25, 9.41, 15.73], [0.21, 11.38, 15.87], [0.85, 13.32, 16.5], [3.43, 7.72, 16.67], [2.8, 9.66, 17.3], [3.84, 11.63, 17.44], [1.33, 11.15, 17.7], [2.37, 13.13, 17.84], [1.74, 8.36, 18.48], [4.32, 9.46, 18.64], [4.96, 11.4, 19.28], [3.92, 13.37, 19.42], [1.25, 12.89, 19.68], [0.21, 8.17, 19.82], [0.85, 10.11, 20.45], [3.43, 11.2, 20.62], [2.81, 13.13, 21.26], [3.83, 8.41, 21.42], [1.31, 7.94, 21.68], [2.36, 9.93, 21.78], [1.77, 11.84, 22.49], [4.38, 12.93, 22.59], [4.93, 8.17, 23.25], [3.93, 10.1, 23.4], [1.28, 9.66, 23.69], [0.19, 11.67, 23.89], [0.98, 6.89, 24.34], [3.64, 8.02, 24.86], [2.69, 9.97, 25.15], [3.82, 11.8, 25.35], [1.38, 11.47, 25.59], [2.48, 13.34, 25.64], [1.75, 8.56, 26.41], [0.18, 0.2, 45.2], [4.06, 12.86, 45.2], [4.04, 12.85, 41.81], [0.16, 0.19, 41.81], [0.17, 0.2, 38.41], [4.04, 12.86, 38.41], [4.04, 12.86, 35.16], [0.17, 0.2, 35.16], [0.18, 0.19, 31.77], [4.05, 12.84, 31.77], [4.06, 12.78, 28.37], [0.17, 0.14, 28.39], [1.47, 2.43, 45.2], [0.18, 1.69, 45.2], [0.16, 1.68, 41.81], [1.46, 2.43, 41.81], [1.46, 2.43, 38.41], [0.17, 1.69, 38.41], [0.17, 1.69, 35.16], [1.46, 2.43, 35.16], [1.47, 2.42, 31.77], [0.18, 1.68, 31.78], [0.16, 1.67, 28.48], [1.42, 2.4, 28.58], [2.77, 0.2, 45.2], [1.47, 12.86, 45.2], [1.46, 12.85, 41.81], [2.75, 0.19, 41.81], [2.75, 0.2, 38.41], [1.46, 12.86, 38.41], [1.46, 12.86, 35.16], [2.75, 0.2, 35.16], [2.76, 0.19, 31.78], [1.47, 12.84, 31.77], [1.45, 12.77, 28.4], [2.75, 0.09, 28.14], [4.06, 2.43, 45.2], [2.76, 1.69, 45.2], [2.75, 1.68, 41.81], [4.04, 2.43, 41.81], [4.04, 2.43, 38.41], [2.75, 1.69, 38.41], [2.75, 1.69, 35.16], [4.04, 2.43, 35.16], [4.05, 2.42, 31.78], [2.76, 1.68, 31.78], [2.71, 1.72, 28.04], [4.06, 2.4, 28.45], [0.18, 4.67, 45.2], [4.06, 3.92, 45.2], [4.04, 3.92, 41.81], [0.16, 4.66, 41.81], [0.17, 4.67, 38.41], [4.04, 3.92, 38.41], [4.04, 3.92, 35.16], [0.17, 4.67, 35.16], [0.18, 4.65, 31.77], [4.06, 3.91, 31.78], [4.06, 3.86, 28.51], [0.17, 4.63, 28.51], [1.47, 6.9, 45.2], [0.18, 6.16, 45.2], [0.16, 6.15, 41.81], [1.46, 6.9, 41.81], [1.46, 6.9, 38.41], [0.17, 6.15, 38.41], [0.17, 6.15, 35.16], [1.46, 6.9, 35.16], [1.47, 6.89, 31.77], [0.18, 6.14, 31.77], [0.19, 6.08, 28.3], [1.5, 6.79, 28.09], [2.77, 4.67, 45.2], [1.47, 3.92, 45.2], [1.46, 3.92, 41.81], [2.75, 4.66, 41.81], [2.75, 4.67, 38.41], [1.46, 3.92, 38.41], [1.46, 3.92, 35.16], [2.75, 4.67, 35.16], [2.76, 4.65, 31.77], [1.47, 3.91, 31.78], [1.45, 3.86, 28.54], [2.76, 4.6, 28.49], [4.06, 6.9, 45.2], [2.76, 6.16, 45.2], [2.75, 6.15, 41.81], [4.04, 6.9, 41.81], [4.04, 6.9, 38.41], [2.75, 6.15, 38.41], [2.75, 6.15, 35.16], [4.04, 6.9, 35.16], [4.06, 6.89, 31.77], [2.76, 6.14, 31.77], [2.78, 6.07, 28.38], [4.06, 6.84, 28.28], [0.18, 9.13, 45.2], [4.06, 8.39, 45.2], [4.04, 8.38, 41.81], [0.16, 9.13, 41.81], [0.17, 9.13, 38.41], [4.04, 8.39, 38.41], [4.04, 8.39, 35.16], [0.17, 9.13, 35.16], [0.18, 9.12, 31.77], [4.06, 8.38, 31.77], [4.09, 8.37, 28.37], [0.18, 9.1, 28.32], [1.47, 11.37, 45.2], [0.18, 10.62, 45.2], [0.16, 10.62, 41.81], [1.46, 11.36, 41.81], [1.46, 11.37, 38.41], [0.17, 10.62, 38.41], [0.17, 10.62, 35.16], [1.46, 11.37, 35.16], [1.47, 11.35, 31.77], [0.18, 10.61, 31.77], [0.19, 10.55, 28.45], [1.48, 11.3, 28.52], [2.77, 9.13, 45.2], [1.47, 8.39, 45.2], [1.46, 8.38, 41.81], [2.75, 9.13, 41.81], [2.75, 9.13, 38.41], [1.46, 8.39, 38.41], [1.46, 8.39, 35.16], [2.75, 9.13, 35.16], [2.76, 9.12, 31.76], [1.47, 8.38, 31.77], [1.53, 8.42, 27.9], [2.82, 9.11, 28.48], [4.06, 11.37, 45.2], [2.76, 10.62, 45.2], [2.75, 10.62, 41.81], [4.04, 11.36, 41.81], [4.04, 11.37, 38.41], [2.75, 10.62, 38.41], [2.75, 10.62, 35.16], [4.04, 11.37, 35.16], [4.06, 11.35, 31.77], [2.76, 10.61, 31.77], [2.79, 10.56, 28.53], [4.07, 11.32, 28.49]], "relaxed_positions_A": [[4.76, 5.87, 6.64], [5.0, 0.94, 7.58], [3.95, 2.89, 7.55], [1.23, 2.55, 7.76], [0.09, 4.4, 7.95], [0.97, 6.37, 8.6], [3.5, 0.72, 8.81], [2.74, 2.69, 9.24], [3.85, 4.68, 9.45], [1.33, 4.21, 9.79], [2.38, 6.15, 10.0], [1.71, 1.39, 10.53], [4.29, 2.51, 10.72], [4.95, 4.4, 11.36], [3.93, 6.39, 11.52], [1.25, 5.92, 11.78], [0.21, 1.22, 11.89], [0.85, 3.14, 12.55], [3.43, 4.24, 12.72], [2.8, 6.17, 13.35], [3.84, 1.45, 13.49], [1.33, 0.97, 13.75], [2.37, 2.94, 13.9], [1.74, 4.88, 14.53], [4.32, 5.98, 14.69], [4.96, 1.21, 15.33], [3.92, 3.19, 15.47], [1.25, 2.71, 15.73], [0.21, 4.68, 15.87], [0.85, 6.62, 16.5], [3.43, 1.02, 16.67], [2.8, 2.96, 17.3], [3.84, 4.93, 17.44], [1.33, 4.45, 17.7], [2.37, 6.43, 17.84], [1.74, 1.66, 18.48], [4.32, 2.76, 18.64], [4.96, 4.7, 19.28], [3.92, 6.67, 19.42], [1.25, 6.19, 19.68], [0.21, 1.47, 19.82], [0.85, 3.4, 20.45], [3.43, 4.5, 20.62], [2.78, 6.43, 21.27], [3.84, 1.71, 21.37], [1.35, 1.24, 21.65], [2.37, 3.21, 21.77], [1.71, 5.12, 22.41], [4.26, 6.28, 22.68], [4.97, 1.46, 23.19], [3.96, 3.43, 23.34], [1.27, 2.98, 23.66], [0.19, 4.96, 23.86], [0.82, 0.26, 24.5], [3.36, 1.22, 24.35], [2.75, 3.32, 25.08], [3.8, 5.11, 25.3], [1.36, 4.72, 25.56], [2.35, 6.63, 25.72], [2.58, 1.9, 26.51], [4.76, 12.57, 6.64], [5.0, 7.64, 7.58], [3.95, 9.59, 7.55], [1.23, 9.25, 7.76], [0.09, 11.1, 7.95], [0.97, 13.07, 8.6], [3.5, 7.42, 8.81], [2.74, 9.39, 9.24], [3.85, 11.38, 9.45], [1.33, 10.91, 9.79], [2.38, 12.85, 10.0], [1.71, 8.09, 10.53], [4.29, 9.22, 10.72], [4.95, 11.1, 11.36], [3.93, 13.09, 11.52], [1.25, 12.62, 11.78], [0.21, 7.92, 11.89], [0.85, 9.84, 12.55], [3.43, 10.94, 12.72], [2.8, 12.87, 13.35], [3.84, 8.15, 13.49], [1.33, 7.67, 13.75], [2.37, 9.64, 13.9], [1.74, 11.58, 14.53], [4.32, 12.68, 14.69], [4.96, 7.91, 15.33], [3.92, 9.89, 15.47], [1.25, 9.41, 15.73], [0.21, 11.38, 15.87], [0.85, 13.32, 16.5], [3.43, 7.72, 16.67], [2.8, 9.66, 17.3], [3.84, 11.63, 17.44], [1.33, 11.15, 17.7], [2.37, 13.13, 17.84], [1.74, 8.36, 18.48], [4.32, 9.46, 18.64], [4.96, 11.4, 19.28], [3.92, 13.37, 19.42], [1.25, 12.89, 19.68], [0.21, 8.17, 19.82], [0.85, 10.11, 20.45], [3.43, 11.2, 20.62], [2.81, 13.13, 21.28], [3.83, 8.42, 21.41], [1.32, 7.94, 21.67], [2.37, 9.93, 21.79], [1.77, 11.85, 22.49], [4.41, 12.93, 22.55], [4.94, 8.17, 23.25], [3.92, 10.1, 23.39], [1.28, 9.66, 23.68], [0.18, 11.67, 23.88], [0.98, 6.89, 24.32], [3.61, 8.01, 24.82], [2.68, 9.97, 25.17], [3.82, 11.82, 25.32], [1.37, 11.47, 25.56], [2.47, 13.35, 25.64], [1.71, 8.57, 26.35], [0.2, 0.2, 44.93], [4.08, 12.85, 44.93], [4.06, 12.85, 41.54], [0.18, 0.19, 41.54], [0.19, 0.19, 38.14], [4.07, 12.85, 38.14], [4.07, 12.85, 34.89], [0.19, 0.19, 34.89], [0.19, 0.21, 31.64], [4.07, 12.87, 31.64], [4.08, 12.83, 28.35], [0.19, 0.19, 28.35], [1.49, 2.43, 44.93], [0.2, 1.69, 44.93], [0.18, 1.68, 41.54], [1.48, 2.42, 41.54], [1.48, 2.43, 38.14], [0.19, 1.68, 38.14], [0.19, 1.68, 34.89], [1.48, 2.43, 34.89], [1.48, 2.44, 31.64], [0.19, 1.7, 31.65], [0.18, 1.71, 28.44], [1.44, 2.45, 28.53], [2.79, 0.2, 44.93], [1.49, 12.85, 44.93], [1.48, 12.85, 41.54], [2.77, 0.19, 41.54], [2.77, 0.19, 38.14], [1.48, 12.85, 38.14], [1.48, 12.85, 34.89], [2.77, 0.19, 34.89], [2.77, 0.21, 31.65], [1.48, 12.87, 31.64], [1.47, 12.82, 28.39], [2.77, 0.13, 28.14], [4.08, 2.43, 44.93], [2.79, 1.69, 44.93], [2.77, 1.68, 41.54], [4.06, 2.42, 41.54], [4.07, 2.43, 38.14], [2.77, 1.68, 38.14], [2.77, 1.68, 34.89], [4.07, 2.43, 34.89], [4.07, 2.44, 31.64], [2.77, 1.7, 31.65], [2.73, 1.75, 28.03], [4.07, 2.44, 28.4], [0.2, 4.66, 44.93], [4.08, 3.92, 44.93], [4.06, 3.91, 41.54], [0.18, 4.66, 41.54], [0.19, 4.66, 38.14], [4.07, 3.92, 38.14], [4.07, 3.92, 34.89], [0.19, 4.66, 34.89], [0.19, 4.68, 31.64], [4.07, 3.93, 31.64], [4.08, 3.9, 28.46], [0.19, 4.67, 28.46], [1.49, 6.9, 44.93], [0.2, 6.15, 44.93], [0.18, 6.15, 41.54], [1.48, 6.89, 41.54], [1.48, 6.9, 38.14], [0.19, 6.15, 38.14], [0.19, 6.15, 34.89], [1.48, 6.9, 34.89], [1.48, 6.92, 31.63], [0.19, 6.17, 31.63], [0.2, 6.12, 28.26], [1.52, 6.83, 28.06], [2.79, 4.66, 44.93], [1.49, 3.92, 44.93], [1.48, 3.91, 41.54], [2.77, 4.66, 41.54], [2.77, 4.66, 38.14], [1.48, 3.92, 38.14], [1.48, 3.92, 34.89], [2.77, 4.66, 34.89], [2.78, 4.68, 31.64], [1.48, 3.94, 31.65], [1.46, 3.9, 28.49], [2.78, 4.65, 28.43], [4.08, 6.9, 44.93], [2.79, 6.15, 44.93], [2.77, 6.15, 41.54], [4.06, 6.89, 41.54], [4.07, 6.9, 38.14], [2.77, 6.15, 38.14], [2.77, 6.15, 34.89], [4.07, 6.9, 34.89], [4.07, 6.91, 31.63], [2.78, 6.17, 31.62], [2.8, 6.12, 28.34], [4.08, 6.88, 28.21], [0.2, 9.13, 44.93], [4.08, 8.39, 44.93], [4.06, 8.38, 41.54], [0.18, 9.13, 41.54], [0.19, 9.13, 38.14], [4.07, 8.38, 38.14], [4.07, 8.38, 34.89], [0.19, 9.13, 34.89], [0.19, 9.14, 31.63], [4.07, 8.4, 31.63], [4.1, 8.42, 28.31], [0.2, 9.14, 28.28], [1.49, 11.36, 44.93], [0.2, 10.62, 44.93], [0.18, 10.61, 41.54], [1.48, 11.36, 41.54], [1.48, 11.36, 38.14], [0.19, 10.62, 38.14], [0.19, 10.62, 34.89], [1.48, 11.36, 34.89], [1.48, 11.38, 31.64], [0.19, 10.63, 31.64], [0.21, 10.6, 28.42], [1.5, 11.35, 28.48], [2.79, 9.13, 44.93], [1.49, 8.39, 44.93], [1.48, 8.38, 41.54], [2.77, 9.13, 41.54], [2.77, 9.13, 38.14], [1.48, 8.38, 38.14], [1.48, 8.38, 34.89], [2.77, 9.13, 34.89], [2.78, 9.15, 31.63], [1.48, 8.4, 31.63], [1.53, 8.46, 27.86], [2.83, 9.15, 28.39], [4.08, 11.36, 44.93], [2.79, 10.62, 44.93], [2.77, 10.61, 41.54], [4.06, 11.36, 41.54], [4.07, 11.36, 38.14], [2.77, 10.62, 38.14], [2.77, 10.62, 34.89], [4.07, 11.36, 34.89], [4.07, 11.38, 31.64], [2.78, 10.64, 31.64], [2.8, 10.61, 28.48], [4.09, 11.36, 28.47]], "largest_force_eV_per_A": 0.104}, "notes_on_the_results": {"warnings": ["HfO₂'s bare levels, and so the dipole, are those of its partly filled plane, and may be far from a real surface's. So may the line-up, where the crystals hardly bond.", "In the slab of BN, the elements' potentials have shifted from the bulk's by amounts that differ by 0.30 eV, and their mean places its edges."]}, "run_times": ["structure search with the learned potential PET-MAD and D3 (264 atoms): 1,041 s on 16 vCPUs (AMD EPYC).", "r²SCAN+rVV10 potentials and edges of a bulk crystal in our DFT code, 2 runs (4 to 12 atoms): 3 to 13 s each on 16 vCPUs (AMD EPYC).", "HSE06 band edges of a bulk crystal in our DFT code, 2 runs (4 to 12 atoms): 4 to 9 s each on 16 vCPUs (AMD EPYC).", "r²SCAN+rVV10 relaxation of a slab in our DFT code, 3 runs (120 to 264 atoms): 46 to 1,774 s each on 16 vCPUs (AMD EPYC).", "r²SCAN+rVV10 single point of a slab in our DFT code, 3 runs (120 to 264 atoms): 27 to 347 s each on 16 vCPUs (AMD EPYC)."]}